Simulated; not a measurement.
{"material": "Cmcm InBr(010) on P4₂/mnm TiO₂(100)", "family": "junctions of semiconductors and insulators", "design": {"substrate": "TiO2", "film": "InBr", "fit": 1}, "method": "One abrupt interface between two stoichiometric slabs in vacuum, at 0 K, with the film strained to the substrate. Indices are on the axes of each space group's standard setting. Each crystal was relaxed beforehand in r²SCAN+rVV10 in VASP. The learned potential PET-MAD ranked its faces and endings, and with D3 chose the arrangement, and but for magnetic metals and some other magnets set the film's thinning and inner displacements and each slab's far face, which DFT holds as they are. r²SCAN+rVV10 in our DFT code (PAW, 480 eV, dipole correction) relaxed up to 6 Å on each side of the interface, and the same atoms of each slab alone, for up to three pairs of endings. The values are those of the pair with the highest work of separation less the cost of its two cuts, which is the potential's less what the bare slabs gain in DFT. Band edges are those of the unstrained bulk crystals in HSE06, plus any spin–orbit shift from r²SCAN in VASP, lined up by the atoms' potentials in each slab's middle, and followed to the interface along any field there.", "check_against_measurements": {"summary": "The valence offsets were compared with published measurements on 103 pairs, whatever face was measured, and the conduction offsets on 40, many of them derived from measured gaps. They were 0.91 and 0.93 eV off (root mean square). Half of the valence offsets were within 0.38 eV, but 19 missed by over 1 eV, and the worst by 3.9 eV. Sorted afterwards, those with a face that is said to be made neutral by a partly filled plane, or with a warning of a field, did no better than predicting no change, and those with a gap of over 6 eV were about 1.2 eV off. The work and the dipole are unchecked. About a fifth of the library was added after this comparison: most of its magnets, ordered alloys and semimetals, every crystal of over 24 atoms, and those with Pr, Nd or a noble gas.", "properties": {"valence offset": {"bar": "missed, with a mean error in a change of 0.92 eV, against a bar of 0.35 and 1.76 for predicting no change", "least_change_taken_as_resolved": "0.95 eV"}, "conduction offset": {"bar": "missed, with a mean error in a change of 0.70 eV, against a bar of 0.35 and 1.42 for predicting no change", "least_change_taken_as_resolved": "0.95 eV"}}}, "known_limit": "Our DFT code often warns that a k-mesh, which is shifted off Γ, lacks the crystal's symmetry. For 107 bulk crystals with that warning, the HSE06 gaps were within 0.1 eV of VASP's. Its effect on the slabs is untested.", "warnings": ["Nothing tests how far the two crystals would react in time, or whether this interface could be grown. Other faces, endings or oxygen contents can give very different values."], "caution": "Some of these results are doubtful; see the notes after them.", "substrate": {"formula": "TiO2", "space_group": "P4_2/mnm", "lattice_lengths_A": [4.587, 4.587, 2.957], "face": "(100)", "cells_in_the_ending": 1, "outer_planes_before_relaxing": "O, Ti at 0.9 Å, O at 1.8 Å, O at 2.3 Å", "on_the_relaxed_bare_face": "each element's outermost atom lies at a depth of 0.0 Å for O and 1.0 Å for Ti", "hse06_gap_eV": 3.37, "r2scan_rvv10_gap_without_spin_orbit_coupling_eV": 2.21, "spin_orbit_coupling_included": false, "bare_ionisation_energy_eV": 8.38, "bare_electron_affinity_eV": 5.0}, "film": {"formula": "InBr", "space_group": "Cmcm", "lattice_lengths_A": [4.499, 12.216, 4.54], "face": "(010)", "cells_in_the_ending": 1, "outer_planes_before_relaxing": "In, Br at 0.6 Å, Br at 3.0 Å", "on_the_relaxed_bare_face": "each element's outermost atom lies at a depth of 0.0 Å for In and 0.6 Å for Br", "note": "The lattice lengths are the unstrained crystal's, and the bare levels the strained film's.", "hse06_gap_eV": 1.31, "r2scan_rvv10_gap_without_spin_orbit_coupling_eV": 1.1, "spin_orbit_coupling_included": true, "bare_ionisation_energy_eV": 4.47, "bare_electron_affinity_eV": 3.16}, "fit": "2 cells of InBr(010) on 3 of TiO₂(100), with [001] along [010], in 40.7 Å² and 104 atoms; the film is strained by +1.1% and −1.4% in the plane and +0.3% along its normal", "values": {"valence_offset_eV": 3.11, "conduction_offset_eV": 1.05, "work_of_separation_J_per_m2": 0.3, "shortest_distance_across_A": 2.86, "interface_dipole_eV": -0.8, "alignment": "staggered (type II), with the lower conduction edge in TiO₂ and the higher valence edge in InBr"}, "standard_errors": {"valence_offset_eV": 0.2, "conduction_offset_eV": 0.2, "interface_dipole_eV": 0.2}, "definitions": {"valence_offset_eV": "The film's valence edge less the substrate's.", "conduction_offset_eV": "The film's conduction edge less the substrate's.", "work_of_separation_J_per_m2": "The energy to part the interface into two relaxed slabs, with the film still strained.", "shortest_distance_across_A": "The shortest distance between an atom of the substrate and one of the film.", "interface_dipole_eV": "How far joining raises the film's levels against the substrate's, from where a common vacuum level puts them.", "standard_errors": "Rough allowances for tied endings, a field in a slab, charge in r²SCAN's bands or a semimetal's gap on the k-mesh. They aren't statistical, and leave out the method's own error."}, "search": ["the learned potential PET-MAD, with D3's dispersion, relaxed 32 placings, and has a work of separation of 0.45 J/m² for this one", "TiO₂ ends, before relaxing and in one cell of its face, in O, Ti at 0.9 Å, O at 1.8 Å, O at 2.3 Å", "InBr ends, before relaxing and in one cell of its face, in In, Br at 0.6 Å, Br at 3.0 Å"], "other_endings": [], "bonding": "shortest distance across 2.86 Å (In–O, the film's atom first); contacts within 1.17 times their covalent radii and 0.7 Å of both atoms' shortest: none", "structure": {"cell_A": [[0.0, 4.587, 0.0], [-8.872, 0.0, 0.0], [0.0, 0.0, 56.0]], "symbols": "O Ti O O Ti O O Ti O O Ti O O Ti O O Ti O O Ti O O Ti O O Ti O O Ti O O Ti O O Ti O O Ti O O Ti O O Ti O O Ti O O Ti O O Ti O O Ti O O Ti O O Ti O O Ti O O Ti O O Ti O In Br Br In In Br Br In In Br Br In In Br Br In In Br Br In In Br Br In In Br Br In In Br Br In", "substrate_atoms": 72, "positions_from_the_learned_potential_A": [[-5.92, 1.71, 6.83], [-4.44, 2.21, 7.8], [-5.91, 3.41, 8.58], [-4.44, 1.0, 9.17], [-5.92, 4.55, 10.04], [-4.44, 3.74, 10.94], [-5.91, 1.45, 11.45], [-4.44, 2.29, 12.36], [-5.91, 3.19, 13.25], [-4.44, 0.9, 13.75], [-5.91, 0.0, 14.65], [-4.44, 3.69, 15.55], [-5.91, 1.4, 16.04], [-4.44, 2.29, 16.94], [-5.91, 3.19, 17.84], [-4.44, 0.9, 18.34], [-5.91, 0.0, 19.24], [-4.44, 3.75, 20.17], [-5.92, 1.45, 20.68], [-4.44, 2.29, 21.53], [-5.92, 3.32, 22.45], [-4.44, 1.14, 23.04], [-5.9, 4.54, 23.79], [-4.43, 4.03, 24.79], [-2.96, 1.71, 6.83], [-1.48, 2.21, 7.8], [-2.95, 3.41, 8.58], [-1.48, 1.0, 9.17], [-2.97, 4.55, 10.04], [-1.48, 3.74, 10.94], [-2.96, 1.45, 11.45], [-1.48, 2.29, 12.36], [-2.96, 3.19, 13.25], [-1.48, 0.9, 13.75], [-2.96, 0.0, 14.65], [-1.48, 3.69, 15.55], [-2.96, 1.4, 16.04], [-1.48, 2.29, 16.94], [-2.96, 3.19, 17.84], [-1.48, 0.9, 18.34], [-2.96, 0.0, 19.24], [-1.48, 3.75, 20.17], [-2.96, 1.45, 20.68], [-1.48, 2.28, 21.53], [-2.96, 3.32, 22.43], [-1.48, 1.14, 23.03], [-2.95, 4.54, 23.77], [-1.49, 4.02, 24.78], [-0.0, 1.71, 6.83], [-7.4, 2.21, 7.8], [-8.87, 3.41, 8.58], [-7.39, 1.0, 9.17], [-0.01, 4.55, 10.04], [-7.39, 3.74, 10.94], [-8.87, 1.45, 11.45], [-7.39, 2.29, 12.36], [0.0, 3.19, 13.25], [-7.39, 0.9, 13.75], [0.0, 0.0, 14.65], [-7.39, 3.69, 15.55], [0.0, 1.4, 16.04], [-7.39, 2.29, 16.94], [0.0, 3.19, 17.84], [-7.39, 0.9, 18.34], [0.0, 0.0, 19.24], [-7.39, 3.75, 20.17], [-0.0, 1.45, 20.68], [-7.39, 2.28, 21.55], [-8.87, 3.32, 22.45], [-7.4, 1.14, 23.04], [-0.01, 4.54, 23.78], [-7.39, 4.07, 24.83], [-3.05, 4.27, 49.17], [-0.83, 1.98, 48.57], [-7.48, 4.28, 46.17], [-0.83, 1.98, 45.58], [-0.82, 4.27, 43.0], [-7.47, 1.98, 42.4], [-0.82, 4.27, 40.0], [-7.47, 1.98, 39.41], [-3.04, 4.27, 36.87], [-0.82, 1.98, 36.28], [-7.47, 4.27, 33.88], [-0.82, 1.98, 33.29], [-0.76, 4.26, 30.73], [-7.47, 2.07, 30.3], [-0.75, 4.37, 27.9], [-7.45, 2.5, 26.87], [-7.48, 4.27, 49.17], [-5.26, 1.98, 48.57], [-3.04, 4.28, 46.17], [-5.26, 1.98, 45.58], [-5.26, 4.27, 43.0], [-3.04, 1.98, 42.4], [-5.26, 4.27, 40.0], [-3.04, 1.98, 39.41], [-7.47, 4.27, 36.87], [-5.26, 1.98, 36.28], [-3.04, 4.27, 33.88], [-5.26, 1.98, 33.29], [-5.24, 4.25, 30.72], [-3.03, 2.07, 30.24], [-5.29, 4.37, 27.89], [-3.0, 2.28, 26.99]], "relaxed_positions_A": [[-5.92, 1.71, 6.83], [-4.44, 2.21, 7.8], [-5.91, 3.41, 8.58], [-4.44, 1.0, 9.17], [-5.92, 4.55, 10.04], [-4.44, 3.74, 10.94], [-5.91, 1.45, 11.45], [-4.44, 2.29, 12.36], [-5.91, 3.19, 13.25], [-4.44, 0.9, 13.75], [-5.91, 0.0, 14.65], [-4.44, 3.69, 15.55], [-5.91, 1.4, 16.04], [-4.44, 2.29, 16.94], [-5.91, 3.19, 17.84], [-4.44, 0.9, 18.34], [-5.91, 0.0, 19.24], [-4.44, 3.73, 20.14], [-5.91, 1.43, 20.66], [-4.43, 2.28, 21.55], [-5.92, 3.31, 22.42], [-4.44, 1.12, 23.02], [-5.91, 4.52, 23.78], [-4.43, 3.97, 24.74], [-2.96, 1.71, 6.83], [-1.48, 2.21, 7.8], [-2.95, 3.41, 8.58], [-1.48, 1.0, 9.17], [-2.97, 4.55, 10.04], [-1.48, 3.74, 10.94], [-2.96, 1.45, 11.45], [-1.48, 2.29, 12.36], [-2.96, 3.19, 13.25], [-1.48, 0.9, 13.75], [-2.96, 0.0, 14.65], [-1.48, 3.69, 15.55], [-2.96, 1.4, 16.04], [-1.48, 2.29, 16.94], [-2.96, 3.19, 17.84], [-1.48, 0.9, 18.34], [-2.96, 0.0, 19.24], [-1.48, 3.73, 20.14], [-2.96, 1.43, 20.67], [-1.48, 2.28, 21.55], [-2.96, 3.31, 22.41], [-1.47, 1.12, 23.02], [-2.96, 4.52, 23.78], [-1.48, 3.97, 24.74], [-0.0, 1.71, 6.83], [-7.4, 2.21, 7.8], [-8.87, 3.41, 8.58], [-7.39, 1.0, 9.17], [-0.01, 4.55, 10.04], [-7.39, 3.74, 10.94], [-8.87, 1.45, 11.45], [-7.39, 2.29, 12.36], [0.0, 3.19, 13.25], [-7.39, 0.9, 13.75], [0.0, 0.0, 14.65], [-7.39, 3.69, 15.55], [0.0, 1.4, 16.04], [-7.39, 2.29, 16.94], [0.0, 3.19, 17.84], [-7.39, 0.9, 18.34], [0.0, 0.0, 19.24], [-7.39, 3.73, 20.14], [-0.0, 1.43, 20.66], [-7.39, 2.27, 21.54], [-8.87, 3.31, 22.41], [-7.39, 1.11, 23.01], [-0.0, 4.52, 23.78], [-7.39, 4.01, 24.78], [-3.03, 4.34, 49.14], [-0.81, 2.05, 48.53], [-7.46, 4.35, 46.14], [-0.81, 2.05, 45.54], [-0.8, 4.34, 42.96], [-7.46, 2.05, 42.37], [-0.8, 4.34, 39.97], [-7.46, 2.05, 39.37], [-3.02, 4.34, 36.84], [-0.8, 2.05, 36.24], [-7.46, 4.34, 33.84], [-0.8, 2.05, 33.25], [-0.79, 4.34, 30.75], [-7.46, 2.04, 30.15], [-0.81, 4.3, 27.86], [-7.46, 2.3, 27.07], [-7.47, 4.34, 49.14], [-5.25, 2.05, 48.53], [-3.03, 4.35, 46.14], [-5.25, 2.05, 45.54], [-5.24, 4.34, 42.96], [-3.02, 2.05, 42.37], [-5.24, 4.34, 39.97], [-3.02, 2.05, 39.37], [-7.46, 4.34, 36.84], [-5.24, 2.05, 36.24], [-3.02, 4.34, 33.84], [-5.24, 2.05, 33.25], [-5.25, 4.34, 30.75], [-3.02, 2.04, 30.08], [-5.24, 4.3, 27.84], [-3.02, 2.22, 27.08]], "largest_force_eV_per_A": 0.028}, "notes_on_the_results": {"warnings": ["In r²SCAN's narrower gaps the two crystals' bands overlap, so charge that passes between them may make the offsets too small."]}, "run_times": ["structure search with the learned potential PET-MAD and D3 (104 atoms): 161 s on 16 vCPUs (AMD EPYC).", "r²SCAN+rVV10 potentials and edges of a bulk crystal in our DFT code, 2 runs (4 to 6 atoms): 4 to 7 s each on 16 vCPUs (AMD EPYC).", "HSE06 band edges of a bulk crystal in our DFT code, 2 runs (4 to 6 atoms): 6 to 8 s each on 16 vCPUs (AMD EPYC).", "r²SCAN+rVV10 relaxation of a slab in our DFT code, 3 runs (32 to 104 atoms): 20 to 242 s each on 16 vCPUs (Intel Xeon).", "r²SCAN+rVV10 single point of a slab in our DFT code, 3 runs (32 to 104 atoms): 37 to 301 s each on 16 vCPUs (Intel Xeon)."]}